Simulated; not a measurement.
{"formula": "LaPtZnGe2", "space_group": "P4/nmm", "property": "Bader charges", "method": {"name": "r²SCAN, with Bader's analysis of the density", "program": "our DFT code", "known_error": "In our tests on over 100 crystals, our DFT code's and VASP's mean charges of an element differed by 0.01 e in the median, and by about 0.3 e at most, in perchlorates, where our DFT code's match a calculation with all the electrons."}, "notes": ["Sites are numbered by element in the order of the structure's list, and are given only where an element's atoms differ by 0.05 e or more.", "A Bader charge is not an oxidation state: in a salt it's usually smaller, and in an alloy it also counts how the atoms share the space.", "Our own script averages the atoms' charges, and gives any maximum of the density on a bond between two like atoms of a non-metal or metalloid to those atoms.", "Electrons between the atoms, as in an electride, count as an atom's unless the density has a maximum there.", "The values leave out spin–orbit coupling."], "structure": {"origin_choice": 2, "cell": {"a": 4.37, "c": 10.335}, "sites": [["La", "2c", 0.25, 0.25, 0.2585], ["Pt", "2c", 0.25, 0.25, 0.6191], ["Zn", "2a", 0.75, 0.25, 0], ["Ge", "2b", 0.75, 0.25, 0.5], ["Ge", "2c", 0.25, 0.25, 0.8604]], "relaxed_in": "r²SCAN", "starting_structure": "a guess, made by putting other elements into another crystal's structure, and relaxing or resizing it with learned potentials"}, "values": {"mean_charges_e": {"La": 1.6, "Pt": -1.3, "Zn": 0.05, "Ge": -0.18}, "charges_of_unlike_sites_e": {"Ge1": 0.3, "Ge2": -0.65}, "mean_basin_volumes_Å3": {"La": 21.9, "Pt": 23.1, "Zn": 16.6, "Ge": 18.5}}, "ground_state": {"method": "r²SCAN", "program": "our DFT code", "energy_above_hull_meV_per_atom": 0, "magnetic_order": "none"}, "run_times": {"this_property": ["Our DFT code, r²SCAN single point with Bader charges (10 atoms, 432 k-points): 31 s on 4 vCPUs (AMD EPYC)."]}}